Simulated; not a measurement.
{"reaction": "TaH3Cp2 + N2H4 → TaH2(NH2NH)Cp2 + H2", "what": "Protolysis in the gas: the NH2NH of N2H4 takes the place of H on Ta, and that leaves with its H.", "abbreviations": {"Cp": "cyclopentadienyl, C5H5"}, "about": "One reaction of two uncharged molecules in the gas. The first is a precursor for atomic layer or chemical vapour deposition, a fragment of one or the product of its earlier exchanges, and the other a co-reactant, etchant, by-product or radical that it may meet. Such reactions run where doses overlap, and are only analogues of those on a surface. The reaction was listed by rule, so the same pair may react faster in another way, and its molecules may never have been made. Each is taken as a monomer, though some, such as BH3 and many of Al's, dimerise. Formulas show which atoms are joined, and no multiple bonds.", "method": {"program": "PySCF 2.15.1, in Gaussian basis sets with density fitting. Elements beyond Kr have scalar-relativistic core potentials, and lighter ones no relativity.", "search": "The learned potential OrbMol-v2 searched each molecule's shapes, conformers and spins. It sought the path from random guesses with the bonds half made, and by drawing the free molecules together, and followed each saddle down on both sides. Isomers of one complex are taken to interconvert freely.", "structures": "The lowest few forms of each molecule and the lowest path's saddles were relaxed in ωB97X-D3(BJ), in def2-TZVP with def2-SVP on C and H. So were that path's intermediates, and the reactants' complex and the deepest one where the potential binds them by over 34 kJ/mol, in one whole spin. That functional also gave the harmonic vibrations (by finite differences), the dipoles, the Mayer bond orders and the Hirshfeld charges, whose free atoms are spherical, spin-restricted Hartree–Fock ones.", "energies": "Single points on those structures in def2-TZVPD, with no counterpoise correction. ωB97M-V is the main method, and each molecule has the spin that is lowest in it. Open shells are unrestricted, and so is a singlet saddle, pair's complex or molecule with a partly filled d shell, where ωB97X-D3(BJ) finds that lower. Those states were tested for stability only in that functional, from which the others start. The d⁰ molecules of Cr, Ru and Os were tested too, unless a doubt says otherwise, but are taken as open shells only where all four functionals prefer that by 8 kJ/mol or more, since exact exchange favours it. Other singlet molecules are restricted and untested. r²SCAN has no exact exchange, and usually puts barriers too low. Spin–orbit coupling is left out, but for the levels of free O, OH and halogen atoms, which are from separate first-order PBE0 runs in our DFT code.", "thermal_terms": "Ideal gases at 1 bar, of rigid rotors with unscaled harmonic vibrations, each in one conformer. The entropy of modes under about 100 cm⁻¹ is damped by Grimme's formula. All the methods share these terms.", "rates": "Transition-state theory from the free reactants over each saddle, with Eckart's tunnelling. That is in series with their meeting, as hard spheres 5 Å across, and with the products' parting, by detailed balance with such a meeting (or for a single product, with its falling apart at kT/h). They're forward rates, in the limit of high pressure, with any complex in a steady state. An error of 10 kJ/mol changes one eightfold at 300 °C. The shared entropies' error can be tenfold too, and isn't in the spread."}, "known_errors": ["Against measurements on small molecules, ωB97M-V missed three of our five marks. Its reaction enthalpies are off by 7 kJ/mol on average (8%) in 27 cases with no transition metal, which passed, and by 20 (24%) in 14 with one, which missed. Its 16 rates of abstraction are off threefold on average, which passed. Its 12 other rates are off twentyfold, and their changes between like cases by 106%, which missed. The worst are its only two of transition metals: Ti(NMe2)4 with NH3 is ten million times too slow, for no known reason, and Fe(CO)4 with H2, which changes spin, 20,000 times too fast. Its 20 activation energies are off by 7 kJ/mol (42%), which missed. In that order CCSD(T), which lacks that Ti case, is off by 6%, 16%, elevenfold, eightfold and 21%. Four more cases have no calculated rate. Nearly all the rates are of silanes and germanes, and none is of Mo, W, Ru, Rh or Ir, nor of an exchange between centres, a silylation, an addition to an oxo or a transfer of O.", "In 47 random cases with a rate, most of them small, a separate search from other random starts gave one over ten times higher in 1 (2%), by 300,000 times, and over ten times lower in 2.", "DFT refines only the potential's lowest saddle for a stage, unless that fails. "], "molecules": {"TaH3Cp2": {"spin": "singlet", "reacting_bonds": ["Ta–H 1.77 Å, order 0.92"], "charges_e": ["Ta +0.25"], "dipole_D": 2.84, "symmetry_number": 2}, "N2H4": {"spin": "singlet", "reacting_bonds": ["H–N 1.02 Å, order 0.99"], "dipole_D": 2.04, "symmetry_number": 2}, "TaH2(NH2NH)Cp2": {"search": "This form is from a further search, which made its ligands change places. It's 2 kJ/mol under the first search's in ωB97M-V, from which the path was sought.", "spin": "singlet", "reacting_bonds": ["Ta–N 2.06 Å, order 1.13; summed over that group's 2 donor atoms, 1.19"], "charges_e": ["Ta +0.39"], "dipole_D": 3.73, "symmetry_number": 1}, "H2": {"spin": "singlet", "reacting_bonds": ["H–H 0.76 Å, order 1.00"], "dipole_D": 0.0, "symmetry_number": 2}}, "reaction_enthalpy_at_298_K_kJ_mol": {"ωB97M-V": 18.2, "PW6B95-D3(BJ)": 11.8, "PBE0-D3(BJ)": 20.6, "r²SCAN-D4": 6.7, "range": "13.9 kJ/mol, 97% of their mean size", "signs": "agree"}, "of_which_zero_point_kJ_mol": -17.3, "reaction_entropy_at_298_K_J_mol_K": -40.2, "ωB97M-V_reaction_free_energy_at_1_bar_kJ_mol": {"100 °C": 33.5, "200 °C": 37.6, "300 °C": 41.3, "400 °C": 44.9}, "paths": [{"whole_spin": "singlet", "tries": 192, "path": "The lowest found. A lower one may exist.", "stages": [{"saddle_between": "the reactants' complex and the products' complex, by descents in DFT", "imaginary_mode_cm-1": "284i", "enthalpy_over_the_free_reactants_at_298_K_kJ_mol": {"ωB97M-V": 190.9, "PW6B95-D3(BJ)": 182.1, "PBE0-D3(BJ)": 183.8, "r²SCAN-D4": 181.8, "range": "9.1 kJ/mol, 5% of their mean size", "signs": "agree"}, "of_which_zero_point_kJ_mol": 0.5, "entropy_at_298_K_J_mol_K": -167.1, "parting": ["Ta–H 2.33 Å, order 0.80", "H–N 1.05 Å, order 0.82"], "forming": ["Ta–N 2.28 Å, order 0.49; summed over that group's 2 donor atoms, 0.52", "H–H 1.57 Å, order 0.20"], "charge_on_the_first_reactants_atoms_e": -0.14, "structure_Å": "Ta 0.00 0.00 0.00; C 0.09 -2.14 -1.11; H -0.23 -3.05 -0.60; C -0.73 -1.32 -1.95; H -1.80 -1.45 -2.11; C 0.06 -0.29 -2.47; H -0.29 0.54 -3.08; C 1.37 -0.42 -1.92; H 2.23 0.22 -2.14; C 1.40 -1.61 -1.14; H 2.27 -2.04 -0.65; C 1.47 1.88 0.40; H 2.33 2.04 -0.24; C 1.45 1.13 1.60; H 2.30 0.60 2.04; C 0.14 1.17 2.13; H -0.20 0.71 3.05; C -0.63 2.05 1.29; H -1.68 2.30 1.40; C 0.19 2.50 0.25; H -0.13 3.10 -0.59; H 1.27 -0.84 0.85; H -0.19 -1.22 1.25; H -1.51 1.27 -1.24; N -2.23 -0.32 0.36; H -2.45 0.26 -0.49; H -2.50 0.21 1.18; N -2.75 -1.64 0.37; H -2.16 -2.18 1.00; H -3.70 -1.63 0.74"}]}], "rates": {"°C": [100, 200, 300, 400], "log10_rate_constant_cm3_per_molecule_and_s": {"ωB97M-V": [-41.8, -36.0, -32.2, -29.4], "PW6B95-D3(BJ)": [-40.6, -35.0, -31.3, -28.7], "PBE0-D3(BJ)": [-40.8, -35.2, -31.5, -28.9], "r²SCAN-D4": [-40.6, -35.0, -31.3, -28.7], "range": [1.2, 1.0, 0.9, 0.7]}, "ωB97M-V_log10_chance_per_collision": [-32.5, -26.7, -22.9, -20.2], "ωB97M-V_limited_at_300_°C_by": "a saddle", "ωB97M-V_tunnelling_factor_at_the_highest_saddle": [1.1, 1.0, 1.0, 1.0]}, "doubts": ["Some of these results are doubtful; see the notes after them."], "notes_on_the_results": {"doubts": ["On the potential the singlet saddle's descent towards the reactants stops in a strained form, about 125 kJ/mol over them. The way between the two wasn't sought, so the barrier may be higher."]}, "run_times": ["search over shapes, conformers and spins, with the learned potential OrbMol-v2, 3 runs (2 to 24 atoms): 12 to 188 s each on 4 vCPUs (AMD EPYC, Intel Xeon).", "ωB97X-D3(BJ) relaxations and vibrations, and single points in four functionals, in PySCF (24 atoms): 2,384 s on 8 vCPUs (AMD EPYC).", "ωB97X-D3(BJ) relaxations and vibrations, and single points in four functionals, in PySCF, 2 runs (2 to 6 atoms): 8 to 35 s each on 4 vCPUs (AMD EPYC).", "search over shapes, conformers and spins, with the learned potential OrbMol-v2 (28 atoms): 186 s on 16 vCPUs (AMD EPYC).", "ωB97X-D3(BJ) relaxations and vibrations, and single points in four functionals, in PySCF, 2 runs (28 atoms): 4,153 to 4,616 s each on 16 vCPUs (AMD EPYC, Intel Xeon).", "search for a reaction's path, with the learned potential OrbMol-v2, 2 runs (30 atoms): 1,057 to 1,220 s each on 16 vCPUs (Intel Xeon).", "ωB97X-D3(BJ) saddle search and vibrations, and single points in four functionals, in PySCF (30 atoms): 6,924 s on 16 vCPUs (AMD EPYC).", "search for forms with the ligands in other places, with the learned potential OrbMol-v2 (28 atoms): 118 s on 4 vCPUs (AMD EPYC)."]}